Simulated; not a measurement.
{"material": "C2/c SrSiO₃(11-1) on Fm-3m NdN(100)", "family": "junctions of semiconductors and insulators", "design": {"substrate": "NdN", "film": "SrSiO3", "fit": 1}, "method": "One abrupt interface between two stoichiometric slabs in vacuum, at 0 K, with the film strained to the substrate. Indices are on the axes of each space group's standard setting. Each crystal was relaxed beforehand in r²SCAN+rVV10 in VASP. The learned potential PET-MAD ranked its faces and endings, and with D3 chose the arrangement, and but for magnetic metals and some other magnets set the film's thinning and inner displacements and each slab's far face, which DFT holds as they are. r²SCAN+rVV10 in our DFT code (PAW, 480 eV, dipole correction) relaxed up to 6 Å on each side of the interface, and the same atoms of each slab alone, for up to three pairs of endings. The values are those of the pair with the highest work of separation less the cost of its two cuts, which is the potential's less what the bare slabs gain in DFT. Band edges are those of the unstrained bulk crystals in HSE06, plus any spin–orbit shift from r²SCAN in VASP, lined up by the atoms' potentials in each slab's middle, and followed to the interface along any field there.", "check_against_measurements": {"summary": "The valence offsets were compared with published measurements on 103 pairs, whatever face was measured, and the conduction offsets on 40, many of them derived from measured gaps. They were 0.91 and 0.93 eV off (root mean square). Half of the valence offsets were within 0.38 eV, but 19 missed by over 1 eV, and the worst by 3.9 eV. Sorted afterwards, those with a face that is said to be made neutral by a partly filled plane, or with a warning of a field, did no better than predicting no change, and those with a gap of over 6 eV were about 1.2 eV off. The work and the dipole are unchecked. About a fifth of the library was added after this comparison: most of its magnets, ordered alloys and semimetals, every crystal of over 24 atoms, and those with Pr, Nd or a noble gas.", "properties": {"valence offset": {"bar": "missed, with a mean error in a change of 0.92 eV, against a bar of 0.35 and 1.76 for predicting no change", "least_change_taken_as_resolved": "0.95 eV"}, "conduction offset": {"bar": "missed, with a mean error in a change of 0.70 eV, against a bar of 0.35 and 1.42 for predicting no change", "least_change_taken_as_resolved": "0.95 eV"}}}, "warnings": ["The 4f electrons of Nd are held in the core, as for a trivalent atom, by pslibrary's PAW files with an added f projector that was set by agreement with VASP.", "In real NdN, 4f levels can lie inside this gap, which may then be narrower, and neither code has them.", "Only those faces of SrSiO₃ that have small cells were tried, so it may have one of lower energy.", "Nothing tests how far the two crystals would react in time, or whether this interface could be grown. Other faces, endings or oxygen contents can give very different values."], "caution": "Some of these results are doubtful; see the notes after them.", "substrate": {"formula": "NdN", "space_group": "Fm-3m", "lattice_lengths_A": [5.144, 5.144, 5.144], "face": "(100)", "cells_in_the_ending": 1, "outer_planes_before_relaxing": "NdN, NdN at 2.6 Å", "on_the_relaxed_bare_face": "each element's outermost atom lies at a depth of 0.0 Å for Nd and 0.1 Å for N", "hse06_gap_eV": 0.5, "r2scan_rvv10_gap_without_spin_orbit_coupling_eV": 0.09, "spin_orbit_coupling_included": true, "bare_ionisation_energy_eV": 3.61, "bare_electron_affinity_eV": 3.12}, "film": {"formula": "SrSiO3", "space_group": "C2/c", "lattice_lengths_A": [12.29, 7.119, 10.878], "face": "(11-1)", "cells_in_the_ending": 1, "outer_planes_before_relaxing": "O, SiO₂ at 1.2 Å, Sr₂ at 1.6 Å, O₂ at 2.0 Å (the cut goes through a plane of SrSiO₃, and leaves it partly filled, with SrSiO₂)", "on_the_relaxed_bare_face": "each element's outermost atom lies at a depth of 0.0 Å for O, 0.9 Å for Si and 1.5 Å for Sr", "note": "The lattice lengths are the unstrained crystal's, and the bare levels the strained film's.", "hse06_gap_eV": 6.46, "r2scan_rvv10_gap_without_spin_orbit_coupling_eV": 5.24, "spin_orbit_coupling_included": true, "bare_ionisation_energy_eV": 7.99, "bare_electron_affinity_eV": 1.54}, "fit": "1 cell of SrSiO₃(11-1) on 6 of NdN(100), with [1-10] along [011], in 79.4 Å² and 228 atoms; the film is strained by +2.5% and −0.3% in the plane and −0.5% along its normal", "values": {"valence_offset_eV": -4.29, "conduction_offset_eV": 1.67, "work_of_separation_J_per_m2": 0.57, "shortest_distance_across_A": 2.35, "interface_dipole_eV": 0.08, "alignment": "straddling (type I), with the lower conduction edge in NdN and the higher valence edge in NdN"}, "standard_errors": {}, "definitions": {"valence_offset_eV": "The film's valence edge less the substrate's.", "conduction_offset_eV": "The film's conduction edge less the substrate's.", "work_of_separation_J_per_m2": "The energy to part the interface into two relaxed slabs, with the film still strained.", "shortest_distance_across_A": "The shortest distance between an atom of the substrate and one of the film.", "interface_dipole_eV": "How far joining raises the film's levels against the substrate's, from where a common vacuum level puts them."}, "search": ["the learned potential PET-MAD, with D3's dispersion, relaxed 32 placings, and has a work of separation of 0.72 J/m² for this one", "NdN ends, before relaxing and in one cell of its face, in NdN, NdN at 2.6 Å", "SrSiO₃ ends, before relaxing and in one cell of its face, in O, SiO₂ at 1.2 Å, Sr₂ at 1.6 Å, O₂ at 2.0 Å (the cut goes through a plane of SrSiO₃, and leaves it partly filled, with SrSiO₂)", "the potential has no spin, and was given La in place of Nd"], "other_endings": [], "bonding": "shortest distance across 2.35 Å (O–Nd, the film's atom first); contacts within 1.17 times their covalent radii and 0.7 Å of both atoms' shortest: O–Nd 2.5 per nm² at 2.35–2.45 Å, Sr–Nd 2.5 per nm² at 3.82–4.09 Å", "structure": {"cell_A": [[7.275, 0.0, 0.0], [0.0, 10.913, 0.0], [0.0, 0.0, 60.48]], "symbols": "Nd N Nd N Nd N Nd N Nd N Nd N Nd N Nd N Nd N Nd N Nd N Nd N Nd N Nd N Nd N Nd N Nd N Nd N Nd N Nd N Nd N Nd N Nd N Nd N Nd N Nd N Nd N Nd N Nd N Nd N Nd N Nd N Nd N Nd N Nd N Nd N Nd N Nd N Nd N Nd N Nd N Nd N Nd N Nd N Nd N Nd N Nd N Nd N Nd N Nd N Nd N Nd N Nd N Nd N O O Si O Sr Sr O O O Si O Si O O Sr Sr O O Si O Si O O O Sr Sr O O Si O O Si O O Sr Sr O O O Si O Si O O Sr Sr O O Si O Si O O O Sr Sr O O Si O O Si O O Sr Sr O O O Si O Si O O Sr Sr O O Si O Si O O O Sr Sr O O Si O O Si O O Sr Sr O O O Si O Si O O Sr Sr O O Si O Si O O O Sr Sr O Si O O", "substrate_atoms": 108, "positions_from_the_learned_potential_A": [[0.0, 0.0, 6.94], [1.82, 1.81, 7.06], [1.82, 1.82, 9.53], [7.27, 0.0, 9.43], [0.0, 0.0, 12.19], [1.82, 1.82, 12.19], [1.82, 1.82, 14.77], [0.0, 10.91, 14.77], [0.0, 0.0, 17.34], [1.82, 1.82, 17.34], [1.82, 1.82, 19.91], [0.0, 0.0, 19.91], [0.0, 0.0, 22.48], [1.82, 1.82, 22.48], [1.81, 1.81, 25.14], [7.27, 0.02, 25.11], [0.04, 10.91, 27.87], [1.8, 1.85, 27.57], [0.0, 3.64, 6.94], [1.82, 5.45, 7.06], [1.82, 5.46, 9.53], [7.27, 3.64, 9.43], [7.28, 3.64, 12.19], [1.82, 5.46, 12.19], [1.82, 5.46, 14.77], [0.0, 3.64, 14.77], [0.0, 3.64, 17.34], [1.82, 5.46, 17.34], [1.82, 5.46, 19.91], [7.28, 3.64, 19.91], [0.0, 3.64, 22.48], [1.82, 5.46, 22.48], [1.82, 5.46, 25.17], [7.27, 3.64, 25.26], [7.27, 3.62, 27.75], [1.82, 5.48, 27.69], [0.0, 7.28, 6.94], [1.82, 9.09, 7.06], [1.82, 9.09, 9.53], [7.27, 7.28, 9.43], [7.28, 7.28, 12.19], [1.82, 9.09, 12.19], [1.82, 9.09, 14.77], [0.0, 7.28, 14.77], [0.0, 7.28, 17.34], [1.82, 9.09, 17.34], [1.82, 9.09, 19.91], [7.28, 7.28, 19.91], [0.0, 7.28, 22.48], [1.82, 9.09, 22.48], [1.8, 9.09, 25.12], [0.01, 7.26, 25.11], [7.26, 7.28, 27.77], [1.87, 9.09, 27.53], [3.64, 0.0, 6.94], [5.45, 1.81, 7.06], [5.46, 1.82, 9.53], [3.64, 0.0, 9.43], [3.64, 10.91, 12.19], [5.46, 1.82, 12.19], [5.46, 1.82, 14.77], [3.64, -0.0, 14.77], [3.64, 0.0, 17.34], [5.46, 1.82, 17.34], [5.46, 1.82, 19.91], [3.64, 10.91, 19.91], [3.64, 0.0, 22.48], [5.46, 1.82, 22.48], [5.47, 1.8, 25.18], [3.65, 0.02, 25.2], [3.63, 10.88, 27.7], [5.43, 1.81, 27.77], [3.64, 3.64, 6.94], [5.45, 5.45, 7.06], [5.46, 5.46, 9.53], [3.64, 3.64, 9.43], [3.64, 3.64, 12.19], [5.46, 5.46, 12.19], [5.46, 5.46, 14.77], [3.64, 3.64, 14.77], [3.64, 3.64, 17.34], [5.46, 5.46, 17.34], [5.46, 5.46, 19.91], [3.64, 3.64, 19.91], [3.64, 3.64, 22.48], [5.46, 5.46, 22.48], [5.45, 5.45, 25.15], [3.64, 3.64, 25.24], [3.62, 3.63, 27.78], [5.44, 5.44, 27.59], [3.64, 7.28, 6.94], [5.45, 9.09, 7.06], [5.46, 9.09, 9.53], [3.64, 7.28, 9.43], [3.64, 7.28, 12.19], [5.46, 9.09, 12.19], [5.46, 9.09, 14.77], [3.64, 7.28, 14.77], [3.64, 7.28, 17.34], [5.46, 9.09, 17.34], [5.46, 9.09, 19.91], [3.64, 7.28, 19.91], [3.64, 7.28, 22.48], [5.46, 9.09, 22.48], [5.48, 9.1, 25.13], [3.63, 7.26, 25.21], [3.66, 7.3, 27.73], [5.43, 9.14, 27.54], [6.32, 7.15, 53.54], [6.63, 4.42, 52.67], [6.86, 6.0, 52.63], [1.26, 6.08, 52.4], [1.59, 3.53, 52.03], [5.12, 8.62, 52.07], [3.86, 2.39, 51.81], [3.05, 7.83, 51.43], [6.18, 6.41, 51.11], [2.23, 6.51, 51.14], [4.08, 10.62, 50.93], [3.64, 1.23, 50.77], [2.93, 5.15, 50.64], [1.96, 1.19, 50.53], [5.25, 4.09, 50.48], [1.72, 9.52, 50.13], [1.2, 6.97, 49.9], [0.29, 3.11, 49.87], [6.81, 7.07, 49.74], [6.49, 8.65, 49.81], [0.99, 1.79, 49.3], [4.31, 1.72, 49.31], [0.22, 0.52, 48.73], [6.43, 6.1, 48.54], [5.33, 10.37, 48.41], [1.62, 4.94, 48.26], [2.04, 2.28, 48.09], [2.81, 9.37, 48.05], [3.7, 2.34, 47.88], [4.08, 3.89, 47.82], [2.74, 6.72, 47.02], [3.13, 8.26, 46.96], [4.06, 1.29, 46.73], [4.79, 8.31, 46.73], [5.22, 5.68, 46.54], [1.51, 0.25, 46.42], [0.43, 4.62, 46.16], [6.59, 10.07, 46.04], [2.48, 8.83, 45.53], [5.82, 8.79, 45.5], [0.42, 2.02, 45.1], [0.04, 3.56, 45.04], [6.56, 7.49, 44.95], [5.66, 3.65, 44.84], [1.58, 6.48, 44.57], [5.22, 1.02, 44.57], [4.78, 9.31, 44.3], [3.88, 5.47, 44.19], [3.12, 9.4, 44.1], [2.74, 0.03, 44.03], [4.62, 4.18, 43.64], [0.69, 4.13, 43.61], [3.85, 2.89, 43.09], [2.73, 8.34, 42.98], [1.66, 1.8, 42.72], [5.22, 7.29, 42.6], [5.65, 4.66, 42.41], [6.38, 0.76, 42.41], [0.03, 4.7, 42.18], [0.43, 6.23, 42.12], [6.34, 9.06, 41.35], [6.73, 10.6, 41.29], [0.38, 3.63, 41.06], [1.12, 10.64, 41.06], [1.55, 8.01, 40.86], [5.11, 2.59, 40.75], [4.03, 6.95, 40.49], [2.92, 1.5, 40.37], [6.08, 0.26, 39.86], [2.15, 0.21, 39.83], [4.02, 4.35, 39.43], [3.64, 5.9, 39.37], [2.89, 9.83, 39.27], [1.98, 5.98, 39.17], [5.19, 8.82, 38.9], [1.55, 3.36, 38.9], [1.11, 0.74, 38.63], [0.2, 7.81, 38.52], [6.72, 0.83, 38.43], [6.34, 2.37, 38.36], [0.94, 6.51, 37.96], [4.29, 6.46, 37.94], [0.17, 5.23, 37.42], [6.34, 10.68, 37.31], [5.26, 4.13, 37.05], [1.54, 9.62, 36.93], [1.97, 6.99, 36.74], [2.71, 3.09, 36.74], [3.63, 7.03, 36.51], [4.03, 8.57, 36.45], [2.67, 0.51, 35.59], [3.06, 2.06, 35.58], [3.94, 5.93, 35.38], [4.73, 2.12, 35.32], [5.13, 10.37, 35.27], [1.4, 4.94, 35.12], [0.34, 9.29, 34.84], [6.51, 3.89, 34.63], [2.43, 2.68, 34.15], [5.75, 2.6, 34.1], [0.28, 6.72, 33.6], [7.19, 8.29, 33.69], [6.45, 1.29, 33.49], [5.53, 8.34, 33.57], [1.52, 0.29, 33.21], [5.03, 5.77, 33.33], [4.76, 3.17, 32.87], [3.76, 10.19, 32.92], [3.08, 3.14, 32.68], [2.66, 4.67, 32.53], [4.43, 8.83, 32.4], [0.48, 9.02, 32.31], [3.63, 7.51, 32.06], [2.83, 1.96, 31.64], [1.61, 6.56, 31.47], [5.13, 0.94, 31.33], [5.35, 9.31, 31.13], [6.98, 9.21, 30.83], [0.04, 10.7, 30.35], [0.06, 7.84, 30.11]], "relaxed_positions_A": [[0.0, 0.0, 6.94], [1.82, 1.81, 7.06], [1.82, 1.82, 9.53], [7.27, 0.0, 9.43], [0.0, 0.0, 12.19], [1.82, 1.82, 12.19], [1.82, 1.82, 14.77], [0.0, 10.91, 14.77], [0.0, 0.0, 17.34], [1.82, 1.82, 17.34], [1.82, 1.82, 19.91], [0.0, 0.0, 19.91], [0.0, 0.0, 22.48], [1.82, 1.82, 22.48], [1.81, 1.81, 25.06], [7.26, 0.02, 25.04], [0.05, 10.92, 27.68], [1.81, 1.84, 27.45], [0.0, 3.64, 6.94], [1.82, 5.45, 7.06], [1.82, 5.46, 9.53], [7.27, 3.64, 9.43], [7.28, 3.64, 12.19], [1.82, 5.46, 12.19], [1.82, 5.46, 14.77], [0.0, 3.64, 14.77], [0.0, 3.64, 17.34], [1.82, 5.46, 17.34], [1.82, 5.46, 19.91], [7.28, 3.64, 19.91], [0.0, 3.64, 22.48], [1.82, 5.46, 22.48], [1.82, 5.47, 25.08], [7.27, 3.64, 25.15], [7.27, 3.63, 27.58], [1.81, 5.48, 27.65], [0.0, 7.28, 6.94], [1.82, 9.09, 7.06], [1.82, 9.09, 9.53], [7.27, 7.28, 9.43], [7.28, 7.28, 12.19], [1.82, 9.09, 12.19], [1.82, 9.09, 14.77], [0.0, 7.28, 14.77], [0.0, 7.28, 17.34], [1.82, 9.09, 17.34], [1.82, 9.09, 19.91], [7.28, 7.28, 19.91], [0.0, 7.28, 22.48], [1.82, 9.09, 22.48], [1.8, 9.09, 25.05], [0.02, 7.27, 25.03], [7.25, 7.27, 27.58], [1.88, 9.1, 27.43], [3.64, 0.0, 6.94], [5.45, 1.81, 7.06], [5.46, 1.82, 9.53], [3.64, 0.0, 9.43], [3.64, 10.91, 12.19], [5.46, 1.82, 12.19], [5.46, 1.82, 14.77], [3.64, 0.0, 14.77], [3.64, 0.0, 17.34], [5.46, 1.82, 17.34], [5.46, 1.82, 19.91], [3.64, 10.91, 19.91], [3.64, 0.0, 22.48], [5.46, 1.82, 22.48], [5.47, 1.8, 25.08], [3.65, 0.02, 25.1], [3.63, 10.88, 27.51], [5.44, 1.81, 27.66], [3.64, 3.64, 6.94], [5.45, 5.45, 7.06], [5.46, 5.46, 9.53], [3.64, 3.64, 9.43], [3.64, 3.64, 12.19], [5.46, 5.46, 12.19], [5.46, 5.46, 14.77], [3.64, 3.64, 14.77], [3.64, 3.64, 17.34], [5.46, 5.46, 17.34], [5.46, 5.46, 19.91], [3.64, 3.64, 19.91], [3.64, 3.64, 22.48], [5.46, 5.46, 22.48], [5.45, 5.45, 25.06], [3.64, 3.64, 25.14], [3.62, 3.62, 27.59], [5.46, 5.44, 27.48], [3.64, 7.28, 6.94], [5.45, 9.09, 7.06], [5.46, 9.09, 9.53], [3.64, 7.28, 9.43], [3.64, 7.28, 12.19], [5.46, 9.09, 12.19], [5.46, 9.09, 14.77], [3.64, 7.28, 14.77], [3.64, 7.28, 17.34], [5.46, 9.09, 17.34], [5.46, 9.09, 19.91], [3.64, 7.28, 19.91], [3.64, 7.28, 22.48], [5.46, 9.09, 22.48], [5.49, 9.11, 25.05], [3.62, 7.25, 25.12], [3.66, 7.32, 27.55], [5.44, 9.13, 27.43], [6.28, 7.05, 53.18], [6.6, 4.32, 52.31], [6.83, 5.9, 52.27], [1.23, 5.99, 52.04], [1.56, 3.43, 51.67], [5.09, 8.52, 51.71], [3.83, 2.29, 51.45], [3.01, 7.73, 51.07], [6.14, 6.31, 50.75], [2.19, 6.41, 50.78], [4.05, 10.52, 50.58], [3.61, 1.13, 50.41], [2.9, 5.05, 50.28], [1.93, 1.09, 50.17], [5.21, 3.99, 50.12], [1.69, 9.42, 49.77], [1.16, 6.87, 49.54], [0.26, 3.01, 49.51], [6.78, 6.97, 49.38], [6.46, 8.55, 49.45], [0.96, 1.69, 48.94], [4.28, 1.62, 48.95], [0.19, 0.42, 48.37], [6.4, 6.0, 48.19], [5.3, 10.27, 48.05], [1.58, 4.84, 47.9], [2.01, 2.18, 47.73], [2.78, 9.27, 47.7], [3.67, 2.25, 47.52], [4.05, 3.79, 47.47], [2.7, 6.63, 46.66], [3.1, 8.16, 46.6], [4.02, 1.19, 46.37], [4.76, 8.21, 46.37], [5.19, 5.58, 46.18], [1.47, 0.16, 46.06], [0.4, 4.52, 45.8], [6.56, 9.97, 45.69], [2.44, 8.73, 45.17], [5.79, 8.69, 45.14], [0.39, 1.92, 44.74], [0.01, 3.46, 44.68], [6.53, 7.39, 44.59], [5.63, 3.55, 44.48], [1.55, 6.38, 44.21], [5.19, 0.93, 44.21], [4.75, 9.21, 43.94], [3.84, 5.37, 43.83], [3.09, 9.3, 43.74], [2.71, -0.07, 43.68], [4.58, 4.08, 43.28], [0.65, 4.03, 43.25], [3.81, 2.8, 42.73], [2.7, 8.24, 42.62], [1.62, 1.7, 42.36], [5.18, 7.19, 42.24], [5.61, 4.56, 42.05], [6.35, 0.66, 42.05], [-0.0, 4.6, 41.82], [0.4, 6.14, 41.76], [6.31, 8.96, 40.99], [6.7, 10.5, 40.93], [0.35, 3.53, 40.7], [1.09, 10.55, 40.7], [1.52, 7.91, 40.51], [5.08, 2.49, 40.39], [4.0, 6.86, 40.13], [2.88, 1.4, 40.01], [6.05, 0.16, 39.5], [2.12, 0.11, 39.47], [3.99, 4.26, 39.07], [3.61, 5.8, 39.01], [2.86, 9.73, 38.92], [1.95, 5.89, 38.81], [5.15, 8.72, 38.54], [1.52, 3.26, 38.54], [1.07, 0.64, 38.27], [0.17, 7.71, 38.16], [6.69, 0.73, 38.07], [6.31, 2.27, 38.0], [0.91, 6.41, 37.61], [4.26, 6.37, 37.58], [0.14, 5.13, 37.06], [6.3, 10.58, 36.95], [5.22, 4.04, 36.69], [1.51, 9.53, 36.57], [1.94, 6.89, 36.38], [2.67, 2.99, 36.38], [3.6, 6.94, 36.15], [4.0, 8.47, 36.09], [2.62, 0.4, 35.3], [3.02, 1.94, 35.24], [3.93, 5.83, 35.04], [4.68, 1.99, 35.0], [5.1, 10.26, 34.86], [1.38, 4.85, 34.68], [0.27, 9.06, 34.59], [6.49, 3.76, 34.32], [2.39, 2.54, 33.82], [5.71, 2.48, 33.77], [0.23, 6.57, 33.23], [7.13, 8.13, 33.38], [6.42, 1.16, 33.18], [5.46, 8.19, 33.26], [1.47, 0.17, 32.82], [4.99, 5.65, 32.92], [4.72, 3.06, 32.56], [3.69, 10.06, 32.67], [3.04, 3.0, 32.35], [2.61, 4.53, 32.2], [4.35, 8.71, 32.12], [0.39, 8.96, 32.05], [3.53, 7.39, 31.77], [2.78, 1.83, 31.32], [1.61, 6.34, 30.95], [5.09, 0.86, 30.92], [5.27, 9.22, 30.86], [6.9, 9.12, 30.57], [-0.02, 10.61, 30.11], [-0.03, 7.73, 29.89]], "largest_force_eV_per_A": 0.124}, "notes_on_the_results": {"warnings": ["SrSiO₃'s bare levels, and so the dipole, are those of its partly filled plane, and may be far from a real surface's. So may the line-up, where the crystals hardly bond."]}, "run_times": ["structure search with the learned potential PET-MAD and D3 (228 atoms): 630 s on 16 vCPUs (AMD EPYC).", "r²SCAN+rVV10 potentials and edges of a bulk crystal in our DFT code, 2 runs (2 to 30 atoms): 6 to 16 s each on 16 vCPUs (AMD EPYC, Intel Xeon).", "HSE06 band edges of a bulk crystal in our DFT code (2 atoms): 11 s on 16 vCPUs (Intel Xeon).", "HSE06 band edges of a bulk crystal in our DFT code (30 atoms): 9 s on 60 vCPUs (AMD EPYC).", "r²SCAN+rVV10 relaxation of a slab in our DFT code, 3 runs (108 to 228 atoms): 136 to 1,969 s each on 16 vCPUs (Intel Xeon).", "r²SCAN+rVV10 single point of a slab in our DFT code, 3 runs (108 to 228 atoms): 40 to 510 s each on 16 vCPUs (AMD EPYC, Intel Xeon)."]}